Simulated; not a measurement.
{"formula": "LiH3F4", "space_group": "R-3c", "property": "Bader charges", "method": {"name": "r²SCAN, with Bader's analysis of the density", "program": "our DFT code", "known_error": "In our tests on over 100 crystals, our DFT code's and VASP's mean charges of an element differed by 0.01 e in the median, and by about 0.3 e at most, in perchlorates, where our DFT code's match a calculation with all the electrons."}, "notes": ["A Bader charge is not an oxidation state: in a salt it's usually smaller, and in an alloy it also counts how the atoms share the space.", "Our own script averages the atoms' charges, and gives any maximum of the density on a bond between two like atoms of a non-metal or metalloid to those atoms.", "The remaining notes are on the crystal's structure and ground state.", "The gap of a halide in r²SCAN is typically 25 to 35% too narrow, by our tests."], "caution": "The crystal's structure or ground state is in some doubt; see the notes after the results.", "values": {"mean_charges_e": {"Li": 0.93, "H": 0.75, "F": -0.8}, "mean_basin_volumes_Å3": {"Li": 3.1, "H": 0.8, "F": 14.8}}, "structure": {"cell": {"a": 5.657, "c": 14.068}, "sites": [["Li", "6b", 0, 0, 0], ["H", "18e", 0.2362, 0, 0.25], ["F", "6a", 0, 0, 0.25], ["F", "18e", 0.4138, 0, 0.25]], "relaxed_in": "r²SCAN", "starting_structure": "a guess, made by putting other elements into another crystal's structure, and relaxing or resizing it with learned potentials"}, "ground_state": {"method": "r²SCAN", "program": "our DFT code", "energy_above_hull_meV_per_atom": 7, "magnetic_order": "none"}, "notes_on_the_results": {"notes": ["The remaining notes are on the crystal's structure and ground state.", "The crystal's relaxation moved far from the starting structure."]}, "run_times": {"this_property": ["Our DFT code, r²SCAN single point with Bader charges (16 atoms, 7×7×7 k-mesh): 13 s on 4 vCPUs (Intel Xeon)."]}}